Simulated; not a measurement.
{"series": "On fluorides and fluorinated surfaces, a metal atom takes 1 THF", "what_changes": "the surface", "about": "These values are gathered from the members' own records, and the series may have further members that aren't given here. A pair of members is compared in the methods that have both. The methods disagree on it if two put it in opposite orders, each by more than any stated margin, and it's otherwise too close to tell if one is within that margin. Signs are counted likewise. A percentage is null where the mean size is within the margin. Agreement between methods doesn't show that they're right.", "quantities": [{"quantity": "the energy to take up the last ligand, in eV", "methods_and_checks": ["A model of a step in thermal atomic layer etching. Materials and reagents are varied systematically, so this pair needn't be a known or workable etch. Each value is the energy of its equation's right side less the left, so a large positive one is a very unfavourable step. What isn't in square brackets is a gas. Each gas is the one written molecule, though some would condense or form dimers, as those of Al and Ga do strongly. Plane-wave PAW DFT, with no zero-point terms. Learned potentials proposed the structures, r²SCAN+rVV10 converged them, and any other method is a single point on those. RPBE has no dispersion term, so can put a state that dispersion binds, as it does a large adsorbed molecule, far too high. This sort of step hasn't been checked against measurements on surfaces. With two or more ligands on the atom, one search alone can miss a far lower form. "], "members": [{"member": "GaF₃(01-12) at its fivefold site", "note": "[surface] + THF → [Ga with 1 THF]. THF is tetrahydrofuran.", "r²SCAN+rVV10": -1.98, "HSE06-D3(BJ)": -1.73, "rev-vdW-DF2": -1.64, "RPBE": -0.55, "ωB97M-V": -1.95}, {"member": "HfF₄(100)", "note": "[surface] + THF → [Hf with 1 THF]. THF is tetrahydrofuran.", "r²SCAN+rVV10": -1.79, "HSE06-D3(BJ)": -1.6, "rev-vdW-DF2": -1.48, "RPBE": -0.34, "ωB97M-V": -1.8}, {"member": "InF₃(01-12)", "note": "[surface] + THF → [In with 1 THF]. With 1 THF, 1 of the surface's own F has gone to a new site, and that state's energy includes this, on which the methods can differ much. THF is tetrahydrofuran.", "r²SCAN+rVV10": -1.06, "HSE06-D3(BJ)": -0.99, "rev-vdW-DF2": -0.95, "RPBE": -0.19, "ωB97M-V": -1.04}, {"member": "LaF₃(0001)", "note": "[surface] + THF → [La with 1 THF]. THF is tetrahydrofuran.", "r²SCAN+rVV10": -0.95, "HSE06-D3(BJ)": -0.92, "rev-vdW-DF2": -0.81, "RPBE": -0.07, "ωB97M-V": -0.97}, {"member": "LiF(100)", "note": "[surface] + THF → [Li with 1 THF]. THF is tetrahydrofuran.", "r²SCAN+rVV10": -0.55, "HSE06-D3(BJ)": -0.66, "rev-vdW-DF2": -0.46, "RPBE": 0.11, "ωB97M-V": -0.54}, {"member": "MgF₂(110)", "note": "[surface] + THF → [Mg with 1 THF]. THF is tetrahydrofuran.", "r²SCAN+rVV10": -1.43, "HSE06-D3(BJ)": -1.39, "rev-vdW-DF2": -1.25, "RPBE": -0.45, "ωB97M-V": -1.43}, {"member": "ScF₃(100) at its fivefold site", "note": "[surface] + THF → [Sc with 1 THF]. THF is tetrahydrofuran. Its own record lists a doubt.", "r²SCAN+rVV10": -1.84, "HSE06-D3(BJ)": -1.78, "rev-vdW-DF2": -1.62, "RPBE": -0.82, "ωB97M-V": -1.87}, {"member": "SnF₄(001)", "note": "[surface] + THF → [Sn with 1 THF]. THF is tetrahydrofuran.", "r²SCAN+rVV10": -1.45, "HSE06-D3(BJ)": -1.17, "rev-vdW-DF2": -1.48, "RPBE": -0.77, "ωB97M-V": -1.44}, {"member": "ZnF₂(110)", "note": "[surface] + THF → [Zn with 1 THF]. THF is tetrahydrofuran.", "r²SCAN+rVV10": -1.53, "HSE06-D3(BJ)": -1.34, "rev-vdW-DF2": -1.29, "RPBE": -0.4, "ωB97M-V": -1.48}, {"member": "fluorinated bixbyite In₂O₃(111), with 3.4 F per nm²", "note": "[surface] + THF → [In with 1 THF]. THF is tetrahydrofuran. By a learned potential, the surface with 1 THF on its In atom is metastable by about 0.2 eV.", "r²SCAN+rVV10": -0.73, "HSE06-D3(BJ)": -0.58, "rev-vdW-DF2": -0.48, "RPBE": 0.46, "ωB97M-V": -0.73}, {"member": "fluorinated monoclinic HfO₂(-111), with 18.3 F per nm²", "note": "[surface] + THF → [Hf with 1 THF]. It starts from a rebuilt surface, 1.19 eV below the prepared one in r²SCAN+rVV10, in which the Hf atom has already come out onto the surface, 6.3 Å from its site, and has 6 F as neighbours. An O and an F have also traded sites 8 Å from that atom, which gives 0.2 eV of that gain. With 1 THF, 1 of the surface's own O has changed site. That state's energy includes this, on which the methods can differ much. THF is tetrahydrofuran. The whole face can rebuild to a lower form. Its own record lists a doubt.", "r²SCAN+rVV10": -1.97, "HSE06-D3(BJ)": -1.77, "rev-vdW-DF2": -1.55, "RPBE": -0.04, "ωB97M-V": -1.98}, {"member": "fluorinated monoclinic ZrO₂(-111), with 18.0 F per nm²", "note": "[surface] + THF → [Zr with 1 THF]. It starts from a rebuilt surface, 0.85 eV below the prepared one in r²SCAN+rVV10, in which the Zr atom has already come out onto the surface, 6.4 Å from its site, and has 6 F as neighbours. An O and an F have also traded sites 8 Å from that atom, which gives 0.2 eV of that gain. With 1 THF, 1 of the surface's own O has changed site. That state's energy includes this, on which the methods can differ much. THF is tetrahydrofuran. The whole face can rebuild to a lower form. Its own record lists a doubt.", "r²SCAN+rVV10": -1.85, "HSE06-D3(BJ)": -1.79, "rev-vdW-DF2": -1.52, "RPBE": -0.04, "ωB97M-V": -1.95}, {"member": "fluorinated rutile SnO₂(110), with 9.3 F per nm²", "note": "[surface] + THF → [Sn with 1 THF]. With 1 THF, 1 of the surface's own F has gone to a new site, and that state's energy includes this, on which the methods can differ much. THF is tetrahydrofuran. By a learned potential, the surface with 1 THF on its Sn atom is metastable by about 0.8 eV. Its own record lists a doubt.", "r²SCAN+rVV10": -0.54, "HSE06-D3(BJ)": -0.41, "rev-vdW-DF2": -0.32, "RPBE": 0.86, "ωB97M-V": -0.58}, {"member": "fluorinated wurtzite ZnO(10-10), with 11.9 F per nm²", "note": "[surface] + THF → [Zn with 1 THF]. With 1 THF, 1 of the surface's own O has changed site. That state's energy includes this, on which the methods can differ much. THF is tetrahydrofuran. The whole face can rebuild to a lower form.", "r²SCAN+rVV10": -1.45, "HSE06-D3(BJ)": -1.41, "rev-vdW-DF2": -1.32, "RPBE": -0.83, "ωB97M-V": -1.51}, {"member": "fluorinated α-Al₂O₃(0001), with 10.2 F per nm²", "note": "[surface] + THF → [Al with 1 THF]. It starts from a rebuilt surface, 0.97 eV below the prepared one in r²SCAN+rVV10, in which the Al atom has moved 5.5 Å and has 3 F and 3 O as neighbours. With 1 THF, 1 of the surface's own F has gone to a new site, and that state's energy includes this, on which the methods can differ much. THF is tetrahydrofuran. Its own record lists a doubt.", "r²SCAN+rVV10": -2.12, "HSE06-D3(BJ)": -2.06, "rev-vdW-DF2": -1.92, "RPBE": -1.13, "ωB97M-V": -2.12}, {"member": "fluorinated α-Al₂O₃(0001), with 15.3 F per nm²", "note": "One of its states wasn't found as a sound minimum, though it may have one."}, {"member": "fluorinated β-Ga₂O₃(010), with 11.6 F per nm²", "note": "[surface] + THF → [Ga with 1 THF]. THF is tetrahydrofuran. The whole face can rebuild to a lower form.", "r²SCAN+rVV10": -1.88, "HSE06-D3(BJ)": -1.72, "rev-vdW-DF2": -1.58, "RPBE": -0.65, "ωB97M-V": -1.86}, {"member": "α-AlF₃(01-12) at its fivefold site", "note": "[surface] + THF → [Al with 1 THF]. THF is tetrahydrofuran.", "r²SCAN+rVV10": -2.1, "HSE06-D3(BJ)": -1.89, "rev-vdW-DF2": -1.8, "RPBE": -0.72, "ωB97M-V": -2.08}, {"member": "α-AlF₃(01-12) at its sixfold site", "note": "[surface] + THF → [Al with 1 THF]. With 1 THF, 1 of the surface's own F has gone to a new site, and that state's energy includes this, on which the methods can differ much. THF is tetrahydrofuran. By a learned potential, the surface with 1 THF on its Al atom is metastable by about 0.4 eV.", "r²SCAN+rVV10": -1.86, "HSE06-D3(BJ)": -1.65, "rev-vdW-DF2": -1.6, "RPBE": -0.58, "ωB97M-V": -1.85}, {"member": "α-AlF₃(01-12) with one added AlF₃ unit", "note": "[surface] + THF → [Al with 1 THF]. With 1 THF, 1 of the surface's own F has gone to a new site, and that state's energy includes this, on which the methods can differ much. THF is tetrahydrofuran. By a learned potential, the surface with 1 THF on its Al atom is metastable by about 0.8 eV.", "r²SCAN+rVV10": -1.16, "HSE06-D3(BJ)": -0.97, "rev-vdW-DF2": -1.05, "RPBE": -0.28, "ωB97M-V": -1.18}, {"member": "β-ZrF₄(100)", "note": "[surface] + THF → [Zr with 1 THF]. THF is tetrahydrofuran.", "r²SCAN+rVV10": -1.66, "HSE06-D3(BJ)": -1.5, "rev-vdW-DF2": -1.38, "RPBE": -0.27, "ωB97M-V": -1.68}, {"member": "β-ZrF₄(100) with one added ZrF₄ unit", "note": "[surface] + THF → [Zr with 1 THF]. It starts from a rebuilt surface, 0.06 eV below the prepared one in r²SCAN+rVV10, in which the Zr atom has 6 F as neighbours. HSE06-D3(BJ), rev-vdW-DF2 and above all RPBE put the prepared surface below the rebuilt one, which shifts their values wherever only one side is rebuilt. THF is tetrahydrofuran.", "r²SCAN+rVV10": -1.49, "HSE06-D3(BJ)": -1.56, "rev-vdW-DF2": -1.48, "RPBE": -1.24, "ωB97M-V": -1.47}], "agreement": {"margin": 0.03, "all methods but RPBE": {"on_each_member's_sign": {"agree": 21, "disagree": 0}, "on_each_pair's_order": {"agree": 179, "disagree": 20, "too_close_to_tell": 11}}, "all methods": {"on_each_member's_sign": {"agree": 18, "disagree": 3}, "on_each_pair's_order": {"agree": 135, "disagree": 63, "too_close_to_tell": 12}}, "HSE06-D3(BJ) against r²SCAN+rVV10": {"on_each_member's_sign": {"agree": 21, "disagree": 0}, "on_each_pair's_order": {"agree": 187, "disagree": 8, "too_close_to_tell": 15}, "mean_difference": 0.119, "mean_absolute_difference_as_percent_of_the_mean_size": 9.1, "mean_absolute_difference_in_changes_between_members_as_percent_of_their_mean_size": 20.6}, "rev-vdW-DF2 against r²SCAN+rVV10": {"on_each_member's_sign": {"agree": 21, "disagree": 0}, "on_each_pair's_order": {"agree": 184, "disagree": 7, "too_close_to_tell": 19}, "mean_difference": 0.21, "mean_absolute_difference_as_percent_of_the_mean_size": 14.2, "mean_absolute_difference_in_changes_between_members_as_percent_of_their_mean_size": 23.2}, "ωB97M-V against r²SCAN+rVV10": {"on_each_member's_sign": {"agree": 21, "disagree": 0}, "on_each_pair's_order": {"agree": 192, "disagree": 1, "too_close_to_tell": 17}, "mean_difference": -0.00571, "mean_absolute_difference_as_percent_of_the_mean_size": 1.6, "mean_absolute_difference_in_changes_between_members_as_percent_of_their_mean_size": 6.4}, "RPBE against r²SCAN+rVV10": {"on_each_member's_sign": {"agree": 18, "disagree": 3}, "on_each_pair's_order": {"agree": 139, "disagree": 54, "too_close_to_tell": 17}, "mean_difference": 1.12, "mean_absolute_difference_as_percent_of_the_mean_size": 74.7, "mean_absolute_difference_in_changes_between_members_as_percent_of_their_mean_size": 82.0}}}, {"quantity": "the energy for the atom to leave with its ligands, in eV", "methods_and_checks": ["A model of a step in thermal atomic layer etching. Materials and reagents are varied systematically, so this pair needn't be a known or workable etch. Each value is the energy of its equation's right side less the left, so a large positive one is a very unfavourable step. What isn't in square brackets is a gas. Each gas is the one written molecule, though some would condense or form dimers, as those of Al and Ga do strongly. Plane-wave PAW DFT, with no zero-point terms. Learned potentials proposed the structures, r²SCAN+rVV10 converged them, and any other method is a single point on those. RPBE has no dispersion term, so can put a state that dispersion binds, as it does a large adsorbed molecule, far too high. This sort of step hasn't been checked against measurements on surfaces. With two or more ligands on the atom, one search alone can miss a far lower form. "], "members": [{"member": "GaF₃(01-12) at its fivefold site", "note": "[Ga with 1 THF] → [vacancy] + GaF₃(THF). In r²SCAN+rVV10 the vacancy can heal by 1.1 eV.", "r²SCAN+rVV10": 5.2, "HSE06-D3(BJ)": 4.6, "rev-vdW-DF2": 4.07, "RPBE": 1.95, "ωB97M-V": 5.03}, {"member": "HfF₄(100)", "note": "[Hf with 1 THF] → [vacancy] + HfF₄(THF).", "r²SCAN+rVV10": 4.33, "HSE06-D3(BJ)": 3.85, "rev-vdW-DF2": 3.24, "RPBE": 0.63, "ωB97M-V": 4.4}, {"member": "InF₃(01-12)", "note": "[In with 1 THF] → [vacancy] + InF₃(THF). With 1 THF, 1 of the surface's own F has gone to a new site, and that state's energy includes this, on which the methods can differ much.", "r²SCAN+rVV10": 4.51, "HSE06-D3(BJ)": 4.1, "rev-vdW-DF2": 3.58, "RPBE": 1.82, "ωB97M-V": 4.34}, {"member": "LaF₃(0001)", "note": "[La with 1 THF] → [vacancy] + LaF₃(THF).", "r²SCAN+rVV10": 6.23, "HSE06-D3(BJ)": 5.77, "rev-vdW-DF2": 5.16, "RPBE": 2.43, "ωB97M-V": 6.4}, {"member": "LiF(100)", "note": "[Li with 1 THF] → [vacancy] + LiF(THF).", "r²SCAN+rVV10": 3.83, "HSE06-D3(BJ)": 3.98, "rev-vdW-DF2": 3.4, "RPBE": 2.41, "ωB97M-V": 3.72}, {"member": "MgF₂(110)", "note": "[Mg with 1 THF] → [vacancy] + MgF₂(THF). In r²SCAN+rVV10 the vacancy can heal by 1.0 eV.", "r²SCAN+rVV10": 6.31, "HSE06-D3(BJ)": 6.06, "rev-vdW-DF2": 5.48, "RPBE": 3.86, "ωB97M-V": 6.09}, {"member": "ScF₃(100) at its fivefold site", "note": "[Sc with 1 THF] → [vacancy] + ScF₃(THF). In r²SCAN+rVV10 the vacancy can heal by 0.5 eV. Its own record lists a doubt.", "r²SCAN+rVV10": 5.35, "HSE06-D3(BJ)": 5.84, "rev-vdW-DF2": 4.98, "RPBE": 4.29, "ωB97M-V": 5.44}, {"member": "SnF₄(001)", "note": "[Sn with 1 THF] → [vacancy] + SnF₄(THF).", "r²SCAN+rVV10": 4.81, "HSE06-D3(BJ)": 4.2, "rev-vdW-DF2": 3.78, "RPBE": 1.71, "ωB97M-V": 4.61}, {"member": "ZnF₂(110)", "note": "[Zn with 1 THF] → [vacancy] + ZnF₂(THF). In r²SCAN+rVV10 the vacancy can heal by 0.7 eV.", "r²SCAN+rVV10": 4.66, "HSE06-D3(BJ)": 4.13, "rev-vdW-DF2": 3.66, "RPBE": 1.79, "ωB97M-V": 4.48}, {"member": "fluorinated bixbyite In₂O₃(111), with 3.4 F per nm²", "note": "[In with 1 THF] → [vacancy] + InF₃(THF). By a learned potential, the surface with 1 THF on its In atom is metastable by about 0.2 eV.", "r²SCAN+rVV10": 5.97, "HSE06-D3(BJ)": 5.46, "rev-vdW-DF2": 4.81, "RPBE": 2.55, "ωB97M-V": 6.03}, {"member": "fluorinated monoclinic HfO₂(-111), with 18.3 F per nm²", "note": "[Hf with 1 THF] → [vacancy] + HfF₄(THF). It starts from a rebuilt surface, 1.19 eV below the prepared one in r²SCAN+rVV10, in which the Hf atom has already come out onto the surface, 6.3 Å from its site, and has 6 F as neighbours. An O and an F have also traded sites 8 Å from that atom, which gives 0.2 eV of that gain. With 1 THF, 1 of the surface's own O has changed site. That state's energy includes this, on which the methods can differ much. The whole face can rebuild to a lower form. Its own record lists a doubt.", "r²SCAN+rVV10": 3.64, "HSE06-D3(BJ)": 3.38, "rev-vdW-DF2": 2.81, "RPBE": 0.55, "ωB97M-V": 3.76}, {"member": "fluorinated monoclinic ZrO₂(-111), with 18.0 F per nm²", "note": "[Zr with 1 THF] → [vacancy] + ZrF₄(THF). It starts from a rebuilt surface, 0.85 eV below the prepared one in r²SCAN+rVV10, in which the Zr atom has already come out onto the surface, 6.4 Å from its site, and has 6 F as neighbours. An O and an F have also traded sites 8 Å from that atom, which gives 0.2 eV of that gain. With 1 THF, 1 of the surface's own O has changed site. That state's energy includes this, on which the methods can differ much. The whole face can rebuild to a lower form. Its own record lists a doubt.", "r²SCAN+rVV10": 3.46, "HSE06-D3(BJ)": 3.32, "rev-vdW-DF2": 2.73, "RPBE": 0.44, "ωB97M-V": 3.62}, {"member": "fluorinated rutile SnO₂(110), with 9.3 F per nm²", "note": "[Sn with 1 THF] → [vacancy] + SnF₄(THF). With 1 THF, 1 of the surface's own F has gone to a new site, and that state's energy includes this, on which the methods can differ much. By a learned potential, the surface with 1 THF on its Sn atom is metastable by about 0.8 eV. Its own record lists a doubt.", "r²SCAN+rVV10": 5.3, "HSE06-D3(BJ)": 5.13, "rev-vdW-DF2": 4.03, "RPBE": 1.28, "ωB97M-V": 5.44}, {"member": "fluorinated wurtzite ZnO(10-10), with 11.9 F per nm²", "note": "[Zn with 1 THF] → [vacancy] + ZnF₂(THF). With 1 THF, 1 of the surface's own O has changed site. That state's energy includes this, on which the methods can differ much. Around the vacancy, 1 of the surface's own O has changed site. That state's energy includes this, on which the methods can differ much. The whole face can rebuild to a lower form.", "r²SCAN+rVV10": 3.31, "HSE06-D3(BJ)": 3.21, "rev-vdW-DF2": 2.81, "RPBE": 1.81, "ωB97M-V": 3.34}, {"member": "fluorinated α-Al₂O₃(0001), with 10.2 F per nm²", "note": "[Al with 1 THF] → [vacancy] + AlF₃(THF). It starts from a rebuilt surface, 0.97 eV below the prepared one in r²SCAN+rVV10, in which the Al atom has moved 5.5 Å and has 3 F and 3 O as neighbours. With 1 THF, 1 of the surface's own F has gone to a new site, and that state's energy includes this, on which the methods can differ much. Its own record lists a doubt.", "r²SCAN+rVV10": 4.77, "HSE06-D3(BJ)": 4.66, "rev-vdW-DF2": 4.21, "RPBE": 2.75, "ωB97M-V": 4.68}, {"member": "fluorinated α-Al₂O₃(0001), with 15.3 F per nm²", "note": "One of its states wasn't found as a sound minimum, though it may have one."}, {"member": "fluorinated β-Ga₂O₃(010), with 11.6 F per nm²", "note": "[Ga with 1 THF] → [vacancy] + GaF₃(THF). In r²SCAN+rVV10 the vacancy can heal by 1.2 eV. The whole face can rebuild to a lower form.", "r²SCAN+rVV10": 5.32, "HSE06-D3(BJ)": 4.7, "rev-vdW-DF2": 4.27, "RPBE": 1.98, "ωB97M-V": 5.3}, {"member": "α-AlF₃(01-12) at its fivefold site", "note": "[Al with 1 THF] → [vacancy] + AlF₃(THF). In r²SCAN+rVV10 the vacancy can heal by 0.7 eV.", "r²SCAN+rVV10": 5.98, "HSE06-D3(BJ)": 5.44, "rev-vdW-DF2": 4.96, "RPBE": 2.71, "ωB97M-V": 5.8}, {"member": "α-AlF₃(01-12) at its sixfold site", "note": "[Al with 1 THF] → [vacancy] + AlF₃(THF). With 1 THF, 1 of the surface's own F has gone to a new site, and that state's energy includes this, on which the methods can differ much. By a learned potential, the surface with 1 THF on its Al atom is metastable by about 0.4 eV. In r²SCAN+rVV10 the vacancy can heal by 0.8 eV.", "r²SCAN+rVV10": 5.81, "HSE06-D3(BJ)": 5.27, "rev-vdW-DF2": 4.81, "RPBE": 2.66, "ωB97M-V": 5.63}, {"member": "α-AlF₃(01-12) with one added AlF₃ unit", "note": "[Al with 1 THF] → [vacancy] + AlF₃(THF). With 1 THF, 1 of the surface's own F has gone to a new site, and that state's energy includes this, on which the methods can differ much. By a learned potential, the surface with 1 THF on its Al atom is metastable by about 0.8 eV.", "r²SCAN+rVV10": 2.86, "HSE06-D3(BJ)": 2.48, "rev-vdW-DF2": 2.3, "RPBE": 0.85, "ωB97M-V": 2.75}, {"member": "β-ZrF₄(100)", "note": "[Zr with 1 THF] → [vacancy] + ZrF₄(THF).", "r²SCAN+rVV10": 4.07, "HSE06-D3(BJ)": 3.67, "rev-vdW-DF2": 3.05, "RPBE": 0.43, "ωB97M-V": 4.13}, {"member": "β-ZrF₄(100) with one added ZrF₄ unit", "note": "[Zr with 1 THF] → [vacancy] + ZrF₄(THF). It starts from a rebuilt surface, 0.06 eV below the prepared one in r²SCAN+rVV10, in which the Zr atom has 6 F as neighbours. HSE06-D3(BJ), rev-vdW-DF2 and above all RPBE put the prepared surface below the rebuilt one, which shifts their values wherever only one side is rebuilt.", "r²SCAN+rVV10": 2.54, "HSE06-D3(BJ)": 2.17, "rev-vdW-DF2": 1.8, "RPBE": -0.12, "ωB97M-V": 2.55}], "agreement": {"margin": 0.03, "all methods but RPBE": {"on_each_member's_sign": {"agree": 21, "disagree": 0}, "on_each_pair's_order": {"agree": 189, "disagree": 16, "too_close_to_tell": 5}}, "all methods": {"on_each_member's_sign": {"agree": 20, "disagree": 1}, "on_each_pair's_order": {"agree": 155, "disagree": 47, "too_close_to_tell": 8}}, "HSE06-D3(BJ) against r²SCAN+rVV10": {"on_each_member's_sign": {"agree": 21, "disagree": 0}, "on_each_pair's_order": {"agree": 198, "disagree": 8, "too_close_to_tell": 4}, "mean_difference": -0.326, "mean_absolute_difference_as_percent_of_the_mean_size": 8.3, "mean_absolute_difference_in_changes_between_members_as_percent_of_their_mean_size": 22.7}, "rev-vdW-DF2 against r²SCAN+rVV10": {"on_each_member's_sign": {"agree": 21, "disagree": 0}, "on_each_pair's_order": {"agree": 195, "disagree": 9, "too_close_to_tell": 6}, "mean_difference": -0.872, "mean_absolute_difference_as_percent_of_the_mean_size": 18.6, "mean_absolute_difference_in_changes_between_members_as_percent_of_their_mean_size": 22.7}, "ωB97M-V against r²SCAN+rVV10": {"on_each_member's_sign": {"agree": 21, "disagree": 0}, "on_each_pair's_order": {"agree": 202, "disagree": 4, "too_close_to_tell": 4}, "mean_difference": -0.0343, "mean_absolute_difference_as_percent_of_the_mean_size": 2.6, "mean_absolute_difference_in_changes_between_members_as_percent_of_their_mean_size": 12.0}, "RPBE against r²SCAN+rVV10": {"on_each_member's_sign": {"agree": 20, "disagree": 1}, "on_each_pair's_order": {"agree": 159, "disagree": 42, "too_close_to_tell": 9}, "mean_difference": -2.83, "mean_absolute_difference_as_percent_of_the_mean_size": 60.5, "mean_absolute_difference_in_changes_between_members_as_percent_of_their_mean_size": 71.3}}}, {"quantity": "the energy of the whole removal from this site, in eV", "methods_and_checks": ["A model of a step in thermal atomic layer etching. Materials and reagents are varied systematically, so this pair needn't be a known or workable etch. Each value is the energy of its equation's right side less the left, so a large positive one is a very unfavourable step. What isn't in square brackets is a gas. Each gas is the one written molecule, though some would condense or form dimers, as those of Al and Ga do strongly. Plane-wave PAW DFT, with no zero-point terms. Learned potentials proposed the structures, r²SCAN+rVV10 converged them, and any other method is a single point on those. RPBE has no dispersion term, so can put a state that dispersion binds, as it does a large adsorbed molecule, far too high. This sort of step hasn't been checked against measurements on surfaces. With two or more ligands on the atom, one search alone can miss a far lower form. "], "members": [{"member": "GaF₃(01-12) at its fivefold site", "note": "[surface] + THF → [vacancy] + GaF₃(THF). In r²SCAN+rVV10 the vacancy can heal by 1.1 eV.", "r²SCAN+rVV10": 3.23, "HSE06-D3(BJ)": 2.87, "rev-vdW-DF2": 2.44, "RPBE": 1.4, "ωB97M-V": 3.08}, {"member": "HfF₄(100)", "note": "[surface] + THF → [vacancy] + HfF₄(THF).", "r²SCAN+rVV10": 2.54, "HSE06-D3(BJ)": 2.26, "rev-vdW-DF2": 1.76, "RPBE": 0.29, "ωB97M-V": 2.59}, {"member": "InF₃(01-12)", "note": "[surface] + THF → [vacancy] + InF₃(THF).", "r²SCAN+rVV10": 3.45, "HSE06-D3(BJ)": 3.12, "rev-vdW-DF2": 2.63, "RPBE": 1.63, "ωB97M-V": 3.3}, {"member": "LaF₃(0001)", "note": "[surface] + THF → [vacancy] + LaF₃(THF).", "r²SCAN+rVV10": 5.28, "HSE06-D3(BJ)": 4.85, "rev-vdW-DF2": 4.35, "RPBE": 2.36, "ωB97M-V": 5.43}, {"member": "LiF(100)", "note": "[surface] + THF → [vacancy] + LiF(THF).", "r²SCAN+rVV10": 3.29, "HSE06-D3(BJ)": 3.32, "rev-vdW-DF2": 2.94, "RPBE": 2.52, "ωB97M-V": 3.18}, {"member": "MgF₂(110)", "note": "[surface] + THF → [vacancy] + MgF₂(THF). In r²SCAN+rVV10 the vacancy can heal by 1.0 eV.", "r²SCAN+rVV10": 4.88, "HSE06-D3(BJ)": 4.67, "rev-vdW-DF2": 4.23, "RPBE": 3.41, "ωB97M-V": 4.66}, {"member": "ScF₃(100) at its fivefold site", "note": "[surface] + THF → [vacancy] + ScF₃(THF). In r²SCAN+rVV10 the vacancy can heal by 0.5 eV. Its own record lists a doubt.", "r²SCAN+rVV10": 3.51, "HSE06-D3(BJ)": 4.06, "rev-vdW-DF2": 3.36, "RPBE": 3.47, "ωB97M-V": 3.57}, {"member": "SnF₄(001)", "note": "[surface] + THF → [vacancy] + SnF₄(THF).", "r²SCAN+rVV10": 3.36, "HSE06-D3(BJ)": 3.04, "rev-vdW-DF2": 2.3, "RPBE": 0.94, "ωB97M-V": 3.17}, {"member": "ZnF₂(110)", "note": "[surface] + THF → [vacancy] + ZnF₂(THF). In r²SCAN+rVV10 the vacancy can heal by 0.7 eV.", "r²SCAN+rVV10": 3.13, "HSE06-D3(BJ)": 2.79, "rev-vdW-DF2": 2.37, "RPBE": 1.39, "ωB97M-V": 3.0}, {"member": "fluorinated bixbyite In₂O₃(111), with 3.4 F per nm²", "note": "[surface] + THF → [vacancy] + InF₃(THF).", "r²SCAN+rVV10": 5.24, "HSE06-D3(BJ)": 4.88, "rev-vdW-DF2": 4.33, "RPBE": 3.01, "ωB97M-V": 5.3}, {"member": "fluorinated monoclinic HfO₂(-111), with 18.3 F per nm²", "note": "[surface] + THF → [vacancy] + HfF₄(THF). It starts from a rebuilt surface, 1.19 eV below the prepared one in r²SCAN+rVV10, in which the Hf atom has already come out onto the surface, 6.3 Å from its site, and has 6 F as neighbours. An O and an F have also traded sites 8 Å from that atom, which gives 0.2 eV of that gain. The whole face can rebuild to a lower form. Its own record lists a doubt.", "r²SCAN+rVV10": 1.67, "HSE06-D3(BJ)": 1.62, "rev-vdW-DF2": 1.26, "RPBE": 0.51, "ωB97M-V": 1.77}, {"member": "fluorinated monoclinic ZrO₂(-111), with 18.0 F per nm²", "note": "[surface] + THF → [vacancy] + ZrF₄(THF). It starts from a rebuilt surface, 0.85 eV below the prepared one in r²SCAN+rVV10, in which the Zr atom has already come out onto the surface, 6.4 Å from its site, and has 6 F as neighbours. An O and an F have also traded sites 8 Å from that atom, which gives 0.2 eV of that gain. The whole face can rebuild to a lower form. Its own record lists a doubt.", "r²SCAN+rVV10": 1.61, "HSE06-D3(BJ)": 1.53, "rev-vdW-DF2": 1.2, "RPBE": 0.41, "ωB97M-V": 1.67}, {"member": "fluorinated rutile SnO₂(110), with 9.3 F per nm²", "note": "[surface] + THF → [vacancy] + SnF₄(THF). Its own record lists a doubt.", "r²SCAN+rVV10": 4.75, "HSE06-D3(BJ)": 4.73, "rev-vdW-DF2": 3.71, "RPBE": 2.14, "ωB97M-V": 4.86}, {"member": "fluorinated wurtzite ZnO(10-10), with 11.9 F per nm²", "note": "[surface] + THF → [vacancy] + ZnF₂(THF). Around the vacancy, 1 of the surface's own O has changed site. That state's energy includes this, on which the methods can differ much. The whole face can rebuild to a lower form.", "r²SCAN+rVV10": 1.86, "HSE06-D3(BJ)": 1.79, "rev-vdW-DF2": 1.49, "RPBE": 0.97, "ωB97M-V": 1.82}, {"member": "fluorinated α-Al₂O₃(0001), with 10.2 F per nm²", "note": "[surface] + THF → [vacancy] + AlF₃(THF). It starts from a rebuilt surface, 0.97 eV below the prepared one in r²SCAN+rVV10, in which the Al atom has moved 5.5 Å and has 3 F and 3 O as neighbours. Its own record lists a doubt.", "r²SCAN+rVV10": 2.65, "HSE06-D3(BJ)": 2.6, "rev-vdW-DF2": 2.29, "RPBE": 1.62, "ωB97M-V": 2.56}, {"member": "fluorinated α-Al₂O₃(0001), with 15.3 F per nm²", "note": "[surface] + THF → [vacancy] + AlF₃(THF). Its own record lists a doubt.", "r²SCAN+rVV10": 3.05, "HSE06-D3(BJ)": 2.92, "rev-vdW-DF2": 2.41, "RPBE": 1.2, "ωB97M-V": 2.92}, {"member": "fluorinated β-Ga₂O₃(010), with 11.6 F per nm²", "note": "[surface] + THF → [vacancy] + GaF₃(THF). In r²SCAN+rVV10 the vacancy can heal by 1.2 eV. The whole face can rebuild to a lower form.", "r²SCAN+rVV10": 3.44, "HSE06-D3(BJ)": 2.99, "rev-vdW-DF2": 2.69, "RPBE": 1.33, "ωB97M-V": 3.44}, {"member": "α-AlF₃(01-12) at its fivefold site", "note": "[surface] + THF → [vacancy] + AlF₃(THF). In r²SCAN+rVV10 the vacancy can heal by 0.7 eV.", "r²SCAN+rVV10": 3.88, "HSE06-D3(BJ)": 3.55, "rev-vdW-DF2": 3.16, "RPBE": 1.99, "ωB97M-V": 3.72}, {"member": "α-AlF₃(01-12) at its sixfold site", "note": "[surface] + THF → [vacancy] + AlF₃(THF). In r²SCAN+rVV10 the vacancy can heal by 0.8 eV.", "r²SCAN+rVV10": 3.95, "HSE06-D3(BJ)": 3.62, "rev-vdW-DF2": 3.21, "RPBE": 2.08, "ωB97M-V": 3.78}, {"member": "α-AlF₃(01-12) with one added AlF₃ unit", "note": "[surface] + THF → [vacancy] + AlF₃(THF).", "r²SCAN+rVV10": 1.7, "HSE06-D3(BJ)": 1.51, "rev-vdW-DF2": 1.25, "RPBE": 0.57, "ωB97M-V": 1.57}, {"member": "β-ZrF₄(100)", "note": "[surface] + THF → [vacancy] + ZrF₄(THF).", "r²SCAN+rVV10": 2.4, "HSE06-D3(BJ)": 2.17, "rev-vdW-DF2": 1.67, "RPBE": 0.17, "ωB97M-V": 2.45}, {"member": "β-ZrF₄(100) with one added ZrF₄ unit", "note": "[surface] + THF → [vacancy] + ZrF₄(THF). It starts from a rebuilt surface, 0.06 eV below the prepared one in r²SCAN+rVV10, in which the Zr atom has 6 F as neighbours. HSE06-D3(BJ), rev-vdW-DF2 and above all RPBE put the prepared surface below the rebuilt one, which shifts their values wherever only one side is rebuilt.", "r²SCAN+rVV10": 1.05, "HSE06-D3(BJ)": 0.61, "rev-vdW-DF2": 0.32, "RPBE": -1.35, "ωB97M-V": 1.08}], "agreement": {"margin": 0.03, "all methods but RPBE": {"on_each_member's_sign": {"agree": 22, "disagree": 0}, "on_each_pair's_order": {"agree": 213, "disagree": 14, "too_close_to_tell": 4}}, "all methods": {"on_each_member's_sign": {"agree": 21, "disagree": 1}, "on_each_pair's_order": {"agree": 186, "disagree": 41, "too_close_to_tell": 4}}, "HSE06-D3(BJ) against r²SCAN+rVV10": {"on_each_member's_sign": {"agree": 22, "disagree": 0}, "on_each_pair's_order": {"agree": 218, "disagree": 9, "too_close_to_tell": 4}, "mean_difference": -0.201, "mean_absolute_difference_as_percent_of_the_mean_size": 8.0, "mean_absolute_difference_in_changes_between_members_as_percent_of_their_mean_size": 16.7}, "rev-vdW-DF2 against r²SCAN+rVV10": {"on_each_member's_sign": {"agree": 22, "disagree": 0}, "on_each_pair's_order": {"agree": 217, "disagree": 9, "too_close_to_tell": 5}, "mean_difference": -0.661, "mean_absolute_difference_as_percent_of_the_mean_size": 20.8, "mean_absolute_difference_in_changes_between_members_as_percent_of_their_mean_size": 20.1}, "ωB97M-V against r²SCAN+rVV10": {"on_each_member's_sign": {"agree": 22, "disagree": 0}, "on_each_pair's_order": {"agree": 225, "disagree": 2, "too_close_to_tell": 4}, "mean_difference": -0.0455, "mean_absolute_difference_as_percent_of_the_mean_size": 3.3, "mean_absolute_difference_in_changes_between_members_as_percent_of_their_mean_size": 9.6}, "RPBE against r²SCAN+rVV10": {"on_each_member's_sign": {"agree": 21, "disagree": 1}, "on_each_pair's_order": {"agree": 192, "disagree": 34, "too_close_to_tell": 5}, "mean_difference": -1.72, "mean_absolute_difference_as_percent_of_the_mean_size": 54.1, "mean_absolute_difference_in_changes_between_members_as_percent_of_their_mean_size": 57.4}}}, {"quantity": "the energy of the whole removal from the bulk crystal, in eV", "methods_and_checks": ["A model of a step in thermal atomic layer etching. Materials and reagents are varied systematically, so this pair needn't be a known or workable etch. Each value is the energy of its equation's right side less the left, so a large positive one is a very unfavourable step. What isn't in square brackets is a gas. Each gas is the one written molecule, though some would condense or form dimers, as those of Al and Ga do strongly. Plane-wave PAW DFT, with no zero-point terms. Learned potentials proposed the structures, r²SCAN+rVV10 converged them, and any other method is a single point on those. RPBE has no dispersion term, so can put a state that dispersion binds, as it does a large adsorbed molecule, far too high. This sort of step hasn't been checked against measurements on surfaces. With two or more ligands on the atom, one search alone can miss a far lower form. "], "members": [{"member": "GaF₃(01-12) at its fivefold site", "note": "[Ga's share of the crystal] + THF → GaF₃(THF). It doesn't depend on the face.", "r²SCAN+rVV10": 1.4, "HSE06-D3(BJ)": 1.16, "rev-vdW-DF2": 0.92, "RPBE": 0.26, "ωB97M-V": 1.29}, {"member": "HfF₄(100)", "note": "[Hf's share of the crystal] + THF → HfF₄(THF). It doesn't depend on the face.", "r²SCAN+rVV10": 1.62, "HSE06-D3(BJ)": 1.41, "rev-vdW-DF2": 1.05, "RPBE": -0.03, "ωB97M-V": 1.68}, {"member": "InF₃(01-12)", "note": "[In's share of the crystal] + THF → InF₃(THF). It doesn't depend on the face.", "r²SCAN+rVV10": 2.26, "HSE06-D3(BJ)": 2.04, "rev-vdW-DF2": 1.72, "RPBE": 1.08, "ωB97M-V": 2.13}, {"member": "LaF₃(0001)", "note": "[La's share of the crystal] + THF → LaF₃(THF). It doesn't depend on the face.", "r²SCAN+rVV10": 3.55, "HSE06-D3(BJ)": 3.38, "rev-vdW-DF2": 2.96, "RPBE": 1.69, "ωB97M-V": 3.66}, {"member": "LiF(100)", "note": "[Li's share of the crystal] + THF → LiF(THF). It doesn't depend on the face.", "r²SCAN+rVV10": 2.12, "HSE06-D3(BJ)": 2.22, "rev-vdW-DF2": 1.88, "RPBE": 1.61, "ωB97M-V": 2.04}, {"member": "MgF₂(110)", "note": "[Mg's share of the crystal] + THF → MgF₂(THF). It doesn't depend on the face.", "r²SCAN+rVV10": 3.04, "HSE06-D3(BJ)": 2.95, "rev-vdW-DF2": 2.62, "RPBE": 2.07, "ωB97M-V": 2.89}, {"member": "ScF₃(100) at its fivefold site", "note": "[Sc's share of the crystal] + THF → ScF₃(THF). It doesn't depend on the face. Its own record lists a doubt.", "r²SCAN+rVV10": 2.23, "HSE06-D3(BJ)": 2.23, "rev-vdW-DF2": 1.85, "RPBE": 1.38, "ωB97M-V": 2.27}, {"member": "SnF₄(001)", "note": "[Sn's share of the crystal] + THF → SnF₄(THF). It doesn't depend on the face.", "r²SCAN+rVV10": 0.93, "HSE06-D3(BJ)": 0.74, "rev-vdW-DF2": 0.49, "RPBE": -0.24, "ωB97M-V": 0.84}, {"member": "ZnF₂(110)", "note": "[Zn's share of the crystal] + THF → ZnF₂(THF). It doesn't depend on the face.", "r²SCAN+rVV10": 1.95, "HSE06-D3(BJ)": 1.78, "rev-vdW-DF2": 1.44, "RPBE": 0.84, "ωB97M-V": 1.87}, {"member": "α-AlF₃(01-12) at its fivefold site", "note": "[Al's share of the crystal] + THF → AlF₃(THF). It doesn't depend on the face.", "r²SCAN+rVV10": 1.62, "HSE06-D3(BJ)": 1.45, "rev-vdW-DF2": 1.23, "RPBE": 0.57, "ωB97M-V": 1.51}, {"member": "α-AlF₃(01-12) at its sixfold site", "note": "[Al's share of the crystal] + THF → AlF₃(THF). It doesn't depend on the face.", "r²SCAN+rVV10": 1.62, "HSE06-D3(BJ)": 1.45, "rev-vdW-DF2": 1.23, "RPBE": 0.57, "ωB97M-V": 1.51}, {"member": "α-AlF₃(01-12) with one added AlF₃ unit", "note": "[Al's share of the crystal] + THF → AlF₃(THF). It doesn't depend on the face.", "r²SCAN+rVV10": 1.62, "HSE06-D3(BJ)": 1.45, "rev-vdW-DF2": 1.23, "RPBE": 0.57, "ωB97M-V": 1.51}, {"member": "β-ZrF₄(100)", "note": "[Zr's share of the crystal] + THF → ZrF₄(THF). It doesn't depend on the face.", "r²SCAN+rVV10": 1.55, "HSE06-D3(BJ)": 1.36, "rev-vdW-DF2": 1.0, "RPBE": -0.11, "ωB97M-V": 1.58}, {"member": "β-ZrF₄(100) with one added ZrF₄ unit", "note": "[Zr's share of the crystal] + THF → ZrF₄(THF). It doesn't depend on the face.", "r²SCAN+rVV10": 1.55, "HSE06-D3(BJ)": 1.36, "rev-vdW-DF2": 1.0, "RPBE": -0.11, "ωB97M-V": 1.58}], "agreement": {"margin": 0.03, "all methods but RPBE": {"on_each_member's_sign": {"agree": 14, "disagree": 0}, "on_each_pair's_order": {"agree": 75, "disagree": 10, "too_close_to_tell": 6}}, "all methods": {"on_each_member's_sign": {"agree": 10, "disagree": 3, "too_close_to_tell": 1}, "on_each_pair's_order": {"agree": 71, "disagree": 15, "too_close_to_tell": 5}}, "HSE06-D3(BJ) against r²SCAN+rVV10": {"on_each_member's_sign": {"agree": 14, "disagree": 0}, "on_each_pair's_order": {"agree": 81, "disagree": 1, "too_close_to_tell": 9}, "mean_difference": -0.149, "mean_absolute_difference_as_percent_of_the_mean_size": 8.4, "mean_absolute_difference_in_changes_between_members_as_percent_of_their_mean_size": 12.3}, "rev-vdW-DF2 against r²SCAN+rVV10": {"on_each_member's_sign": {"agree": 14, "disagree": 0}, "on_each_pair's_order": {"agree": 81, "disagree": 1, "too_close_to_tell": 9}, "mean_difference": -0.46, "mean_absolute_difference_as_percent_of_the_mean_size": 23.8, "mean_absolute_difference_in_changes_between_members_as_percent_of_their_mean_size": 15.4}, "ωB97M-V against r²SCAN+rVV10": {"on_each_member's_sign": {"agree": 14, "disagree": 0}, "on_each_pair's_order": {"agree": 77, "disagree": 6, "too_close_to_tell": 8}, "mean_difference": -0.05, "mean_absolute_difference_as_percent_of_the_mean_size": 4.6, "mean_absolute_difference_in_changes_between_members_as_percent_of_their_mean_size": 12.9}, "RPBE against r²SCAN+rVV10": {"on_each_member's_sign": {"agree": 10, "disagree": 3, "too_close_to_tell": 1}, "on_each_pair's_order": {"agree": 77, "disagree": 6, "too_close_to_tell": 8}, "mean_difference": -1.21, "mean_absolute_difference_as_percent_of_the_mean_size": 62.5, "mean_absolute_difference_in_changes_between_members_as_percent_of_their_mean_size": 56.8}}}]}